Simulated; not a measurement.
{"property": "ideal shear strength", "host": "WSi2", "host_structure": "C11b", "load": "shear on (1 1 0) along [1 -1 1]", "hydrostatic_pressure_GPa": 8, "series": ["The ideal strength of C11b WSi2 in shear on (1 1 0) along [1 -1 1], by pressure"], "definition": "The crystal's (1 1 0) planes, whose normal is z, are sheared evenly towards [1 -1 1], which is x, with its atoms and the other five stresses relaxed. The pressure, which is negative in tension, is applied first and kept. Strains are from that state, and stresses are beyond it. The ideal strength is the first peak of the true stress against the engineering strain, along a path that keeps the cell's periodicity and the symmetry that the load leaves. It is an upper bound for a crystal with no defects, and real ones usually fail far below it.", "method": "r²SCAN, PBEsol and RPBE each relaxed the crystal and followed its own path, in VASP 6.6.1 (a patched build), in a cell of 3 atoms with 4,000 k-points and Methfessel–Paxton smearing of 0.2 eV. All values are from plane waves to 600 eV and the PAW datasets W_sv_GW and Si. Stresses were corrected for the basis's Pulay stress. An optimiser of ours relaxed whatever the load's symmetry leaves free, until what was left should change the stress by about 1% or 0.02 GPa, though a point, even the peak, can be some 6% high where the crystal is about to give way. The highest point was then nudged, within that symmetry, and relaxed again more tightly. A fall of under 2% or 0.12 GPa isn't counted as a peak. The peak is the highest calculated point, so its strain can be off by half a step, and its stress can be about 2% low. The runs had no spin, and at the highest stress a start from parallel moments found no lower state. r²SCAN's path was tested near its highest stress, and further back if it was unstable there. The test took the phonons by finite displacements (Phonopy), at the 12 wavevectors of a supercell of 36 atoms with 152 k-points, and long waves in every direction from the elastic constants under that stress. It misses instabilities at other wavevectors, and any that has healed by that strain. Wavevectors are in the conventional cell's reciprocal vectors. There is no spin–orbit coupling, zero-point motion or temperature.", "known_errors": "Values of this sort haven't been checked against measurements. In a sample of cases, a finer k-mesh with less smearing moved most peaks by under 1%, but several metals' by up to 7%. Where a curve pauses, the mesh can also decide whether that pause counts as the first peak, and so change the value severalfold. Single points in a second code, our DFT code, on the same structures gave most peak stresses within 2%, and all over 1 GPa within 6%. A metal's first slope is less certain than its peak. ", "peak_stress_GPa": {"r2SCAN": 33.7, "PBEsol": 31.5, "RPBE": 29.3}, "agreement": "The methods span 4.4 GPa, or 14% of their mean size.", "strain_at_the_peak_percent": {"r2SCAN": 24.5, "PBEsol": 24.5, "RPBE": 24.5}, "how_the_path_ends": {"r2SCAN, PBEsol and RPBE": "The stress passes through a smooth peak."}, "earlier_instability": "In r²SCAN no tested phonon or long wave is clearly unstable at a strain of 21.0%, where the stress is 98% of its highest.", "unstrained_crystal": {"space_group": "I4/mmm (139)", "conventional_cell_to_which_the_indices_refer": {"r2SCAN": {"a_ang": 3.174, "c_ang": 7.731}, "PBEsol": {"a_ang": 3.167, "c_ang": 7.745}, "RPBE": {"a_ang": 3.201, "c_ang": 7.812}}, "structure_r2SCAN": {"cell_ang": [[2.216, -3.882, 0.0], [4.47, 0.0, 0.0], [-3.343, 1.941, 2.244]], "atoms_ang": ["W 0.000 0.000 0.000", "Si 2.235 -1.298 0.000", "Si 4.451 -2.584 0.000"]}}, "path_r2SCAN": {"columns": ["strain_percent", "stress_GPa", "enthalpy_meV_per_atom", "volume_change_percent", "strain_along_z_percent", "the_Si–Si_bond_that_stretches_most_ang"], "rows": ["0.0 | 0.0 | 0.0 | 0.0 | 0.0 | 2.596", "1.4 | 3.1 | 1.8 | 0.0 | 0.0 | 2.611", "3.5 | 7.67 | 10.9 | 0.1 | 0.1 | 2.637", "7.0 | 14.9 | 43.1 | 0.3 | 0.4 | 2.683", "10.5 | 21.3 | 94.8 | 0.6 | 0.8 | 2.733", "14.0 | 26.4 | 162.8 | 1.1 | 1.4 | 2.784", "17.5 | 30.4 | 243.6 | 1.7 | 2.1 | 2.834", "21.0 | 32.9 | 333.4 | 2.4 | 2.9 | 2.886", "24.5 | 33.7 | 426.4 | 3.1 | 3.6 | 2.933", "28.0 | 32.8 | 518.6 | 3.9 | 4.4 | 2.978"]}, "tests_of_stability_r2SCAN": {"columns": ["strain_percent", "lowest_phonon", "stiffness_of_the_softest_long_wave_GPa"], "rows": ["21.0 | 0.98 THz at q = (0.5, -0.5, 0) | 42.0"]}, "path_PBEsol_strain_percent_and_stress_GPa": "0.0 0.0; 1.4 2.96; 3.5 7.33; 7.0 14.1; 10.5 20.0; 14.0 24.9; 17.5 28.5; 21.0 30.8; 24.5 31.5; 28.0 30.6", "path_RPBE_strain_percent_and_stress_GPa": "0.0 0.0; 1.4 2.79; 3.5 6.89; 7.0 13.3; 10.5 18.7; 14.0 23.2; 17.5 26.6; 21.0 28.6; 24.5 29.3; 28.0 28.5", "at_the_highest_stress_r2SCAN": {"space_group": "P-1 (2)", "stresses_xx_yy_zz_yz_xz_xy_GPa_tension_positive": [-0.02, 0.0, -0.01, -0.01, 33.7, -0.01], "bonds_in_the_cell_with_their_lengths_unstrained_and_here_ang": ["2 W–Si: 2.58 to 2.91", "1 Si–Si: 2.60 to 2.93", "1 Si–Si: 2.56 to 2.57", "2 W–Si: 2.58 to 2.59", "2 W–Si: 2.58 to 2.58", "1 Si–Si: 2.60 to 2.60", "2 W–Si: 2.58 to 2.57", "1 Si–Si: 2.60 to 2.57", "2 W–Si: 2.58 to 2.51", "1 Si–Si: 2.60 to 2.50"], "structure": {"cell_ang": [[2.24, -3.864, 0.0], [4.469, 0.0, 0.0], [-2.805, 2.025, 2.326]], "atoms_ang": ["W 0.000 0.000 0.000", "Si 2.245 -1.284 0.006", "Si 4.464 -2.579 -0.006"]}}, "run_times": ["r²SCAN relaxation of the crystal, in VASP, 2 runs (3 atoms): 215 to 480 s each on 16 vCPUs (AMD EPYC).", "r²SCAN relaxations along the path, in VASP, 4 runs (3 atoms): 1,205 to 1,480 s each on 16 vCPUs (AMD EPYC).", "r²SCAN single point at the peak, and a trial of moments, in VASP (3 atoms): 1,409 s on 16 vCPUs (AMD EPYC).", "r²SCAN phonons and stiffness of the unstrained crystal, in VASP (24 atoms): 1,461 s on 32 vCPUs (AMD EPYC).", "r²SCAN phonons and stiffness of the strained crystal, in VASP (36 atoms): 13,520 s on 32 vCPUs (AMD EPYC).", "PBEsol relaxation of the crystal, in VASP (3 atoms): 147 s on 16 vCPUs (Intel Xeon).", "PBEsol relaxations along the path, in VASP (3 atoms): 1,430 s on 16 vCPUs (Intel Xeon).", "RPBE relaxation of the crystal, in VASP (3 atoms): 79 s on 16 vCPUs (Intel Xeon).", "RPBE relaxations along the path, in VASP (3 atoms): 1,401 s on 16 vCPUs (Intel Xeon)."]}